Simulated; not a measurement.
{"formula": "Rb2MnFeH6", "space_group": "P-3m1", "property": "effective masses", "method": {"name": "r²SCAN without spin–orbit coupling or phonons, as the bare bands' conductivity masses, averaged over each edge's carriers at 300 K", "program": "The DFT code and BoltzTraP2 26.3.1", "known_error": "We have no test on magnets or on bands as narrow as its holes', whose masses depend strongly on the functional, and whose real carriers often hop as small polarons."}, "notes": ["A carrier's mass is the harmonic mean over directions.", "The distance to the next band is the least at one k-point, among the states within 0.1 eV of the edge.", "A density-of-states mass is that of one band with both spins which would hold as many carriers.", "Spin–orbit coupling splits a degenerate valence top, and can make the holes' density-of-states mass lighter.", "The moments are held in their order, which a real crystal may have lost at 300 K. Another order, even of nearly the same energy, can halve or double a heavy mass.", "The remaining notes are on the crystal's structure and ground state.", "r²SCAN can choose the wrong magnetic order, or give one to a crystal that really has none."], "caution": "Some of these results are doubtful; see the notes after them.", "values": {"electron_mass_mₑ": 1.1, "electron_masses_by_direction_mₑ": {"in the ab plane": 1.9, "along c": 0.57}, "electron_density_of_states_mass_mₑ": 1.7, "effective_density_of_conduction_states_at_300_K_per_cm3": 5.7e+19, "conduction_bottom_at": "L", "distance_to_the_next_conduction_band_of_its_spin_eV": 0.16, "distance_to_the_conduction_bottom_of_the_other_spin_eV": 0.05, "hole_mass_mₑ": 8.7, "hole_masses_by_direction_mₑ": {"in the ab plane": 23, "along c": 3.9}, "hole_density_of_states_mass_mₑ": 10, "effective_density_of_valence_states_at_300_K_per_cm3": 8.4e+20, "valence_top_at": "A", "distance_to_the_next_valence_band_of_its_spin_eV": 0.0, "distance_to_the_valence_top_of_the_other_spin_eV": 0.2}, "structure": {"cell": {"a": 5.996, "c": 4.776}, "sites": [["Rb", "2d", "1/3", "2/3", 0.2756], ["Mn", "1a", 0, 0, 0], ["Fe", "1b", 0, 0, 0.5], ["H", "6i", 0.1277, 0.8723, 0.7006]], "relaxed_in": "r²SCAN", "starting_structure": "a guess, made by putting other elements into another crystal's structure, and relaxing or resizing it with learned potentials"}, "ground_state": {"method": "r²SCAN", "program": "dft", "energy_above_hull_meV_per_atom": 0, "magnetic_order": "ferromagnetic", "kind_of_order_is_decided_in_this_method": false}, "notes_on_the_results": {"notes": ["Two bands of one spin meet at the valence top, to within 5 meV.", "HSE06 puts the conduction bottom at Γ, so the electrons' masses may differ from these.", "The gap of these bands, 1.41 eV, is well under HSE06's, 2.97, but HSE06 can overstate the gaps of such compounds, so either may be the nearer.", "The remaining notes are on the crystal's structure and ground state.", "The magnetic order is undecided, since the lowest states are too close to rank with confidence.", "Without a U, the gap in r²SCAN of a compound with moments on an open d shell can be several times too narrow."]}, "run_times": {"this_property": ["r²SCAN single point with band energies, 5 runs (10 atoms, 384 k-points, spin-polarised): from 7 s (bands at 53 k-points) to 13 s (bands at 320 k-points) on 16 vCPUs (AMD EPYC), summing to 49 s.", "r²SCAN single point with band energies (10 atoms, 384 k-points, bands at 1 k-point, spin-polarised): 13 s on 4 vCPUs (Intel Xeon).", "BoltzTraP2, band interpolation and Boltzmann transport (10 atoms, 10 bands, 510 irreducible k-points): 11 s on 4 vCPUs (Intel Xeon).", "Together these used 15 vCPU-minutes."]}}